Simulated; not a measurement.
{"series": "Pairs of Be on a site of Si with a defect on a site of C in 4H-SiC, at the charge +1", "what_changes": "the partner", "about": "These values are gathered from the members' own records, and the series may have further members that aren't given here. A pair of members is compared in the methods that have both. The methods disagree on it if two put it in opposite orders, each by more than any stated margin, and it's otherwise too close to tell if one is within that margin. Signs are counted likewise. A percentage is null where the mean size is within the margin. Agreement between methods doesn't show that they're right.", "quantities": [{"quantity": "the relaxation volume with the Fermi level tied to the conduction band's edge, in Å³", "methods_and_checks": ["Plane-wave PAW DFT, from supercells' stresses, with each method on its own lattice. Against measurements, and as a share of their mean size, HSE06 missed the volumes of 12 dopants in Si, Ge, GaAs and diamond by 20% on average, the pressure shifts of 16 levels in Si, Ge, GaAs and InP by 19%, and the traceless dipoles of 6 defects in Si and diamond by 26%, with every clear sign right. Most of those levels' shifts are largely the band's own. No other host was checked, and so no oxide or nitride."], "members": [{"member": "Cl on a site of C", "HSE06": 7.1, "DD-r²SCAN": 7.3, "r²SCAN": 7.4}, {"member": "F on a site of C", "HSE06": 1.9, "DD-r²SCAN": 1.9, "r²SCAN": 2.0}, {"member": "P on a site of C", "HSE06": 6.8, "r²SCAN": 7.9, "HSEsol": 6.6}, {"member": "S on a site of C", "HSE06": 7.5, "DD-r²SCAN": 7.9, "HSEsol": 7.2}], "agreement": {"margin": 0.7, "all methods": {"on_each_member's_sign": {"agree": 4, "disagree": 0}, "on_each_pair's_order": {"agree": 3, "disagree": 0, "too_close_to_tell": 3}}, "DD-r²SCAN against HSE06": {"on_each_member's_sign": {"agree": 3, "disagree": 0}, "on_each_pair's_order": {"agree": 2, "disagree": 0, "too_close_to_tell": 1}, "mean_difference": 0.2, "mean_absolute_difference_as_percent_of_the_mean_size": 3.6, "mean_absolute_difference_in_changes_between_members_as_percent_of_their_mean_size": 7.1}, "r²SCAN against HSE06": {"on_each_member's_sign": {"agree": 3, "disagree": 0}, "on_each_pair's_order": {"agree": 2, "disagree": 0, "too_close_to_tell": 1}, "mean_difference": 0.5, "mean_absolute_difference_as_percent_of_the_mean_size": 9.5, "mean_absolute_difference_in_changes_between_members_as_percent_of_their_mean_size": 19.2}, "HSEsol against HSE06": {"on_each_member's_sign": {"agree": 2, "disagree": 0}, "on_each_pair's_order": {"agree": 0, "disagree": 0, "too_close_to_tell": 1}, "mean_difference": -0.25, "mean_absolute_difference_as_percent_of_the_mean_size": 3.5, "mean_absolute_difference_in_changes_between_members_as_percent_of_their_mean_size": 14.3}}}]}